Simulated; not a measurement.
{"formula": "Ba4ScIr3O12", "space_group": "R-3m", "property": "Bader charges", "method": {"name": "r²SCAN, with Bader's analysis of the density", "program": "our DFT code", "known_error": "In our tests on over 100 crystals, our DFT code's and VASP's mean charges of an element differed by 0.01 e in the median, and by about 0.3 e at most, in perchlorates, where our DFT code's match a calculation with all the electrons."}, "notes": ["Sites are numbered by element in the order of the structure's list, and are given only where an element's atoms differ by 0.05 e or more.", "A Bader charge is not an oxidation state: in a salt it's usually smaller, and in an alloy it also counts how the atoms share the space.", "Our own script averages the atoms' charges, and gives any maximum of the density on a bond between two like atoms of a non-metal or metalloid to those atoms.", "Electrons between the atoms, as in an electride, count as an atom's unless the density has a maximum there.", "The values leave out spin–orbit coupling.", "The remaining notes are on the crystal's structure and ground state.", "Without a U, r²SCAN can turn an insulating oxide or halide with moments into a metal.", "The magnetic orders were compared without spin–orbit coupling, which is strong on Ir, and can change which is lowest.", "r²SCAN can give a metal moments that are too large, or that the real one lacks, and can choose the wrong order."], "caution": "The crystal's structure or ground state is in some doubt; see the notes after the results.", "values": {"mean_charges_e": {"Ba": 1.62, "Sc": 2.08, "Ir": 1.73, "O": -1.15}, "charges_of_unlike_sites_e": {"Ir1": 1.61, "Ir2": 1.79, "O1": -1.09, "O2": -1.21}, "mean_basin_volumes_Å3": {"Ba": 22.2, "Sc": 8.2, "Ir": 11.4, "O": 12.4}}, "structure": {"cell": {"a": 5.798, "c": 28.837}, "sites": [["Ba", "6c", 0, 0, 0.1265], ["Ba", "6c", 0, 0, 0.2889], ["Sc", "3a", 0, 0, 0], ["Ir", "3b", 0, 0, 0.5], ["Ir", "6c", 0, 0, 0.4122], ["O", "18h", 0.1579, 0.8421, 0.4566], ["O", "18h", 0.1621, 0.8379, 0.6256]], "relaxed_in": "r²SCAN", "starting_structure": "a guess, made by putting other elements into another crystal's structure, and relaxing or resizing it with learned potentials"}, "ground_state": {"method": "r²SCAN", "program": "our DFT code", "energy_above_hull_meV_per_atom": 0, "magnetic_order": "antiferromagnetic"}, "notes_on_the_results": {"notes": ["The remaining notes are on the crystal's structure and ground state.", "The Ir ions lie on a symmetry axis and, by a rough count from the net moment, may have their d level partly filled. Uniform strains that split it led to no clearly lower state, but no run started from a Jahn–Teller distortion that alternates from ion to ion. So r²SCAN could have missed a gap that needs such a distortion, or an order of the orbitals or charges."]}, "run_times": {"this_property": ["Our DFT code, r²SCAN single point with Bader charges (40 atoms, 196 k-points, spin-polarised): 96 s on 16 vCPUs (AMD EPYC)."]}}